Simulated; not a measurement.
{"formula": "Pd2ScO4", "space_group": "I4_1/a", "property": "plasma frequency and Fermi velocity", "method": {"name": "r²SCAN", "program": "The DFT code and BoltzTraP2 26.3.1", "known_error": "In our tests on 28 metals, its plasma frequencies missed the measured ones by 13% in the median and were mostly too high, most of all in the magnets Fe and FeSn, at 1.7 and 2.6 times the measured."}, "notes": ["BoltzTraP2 interpolated the bands from 1478 irreducible k-points. The sums over the Fermi surface are at 300 K, without spin–orbit coupling. The plasma frequency is Drude's, unscreened. All electrons are taken to have one mean free path λ, which isn't calculated. Correlations that make electrons heavier are left out."], "values": {"plasma_frequency_eV": 3.09, "rms_fermi_velocity_1e5_m_per_s": 5.23, "resistivity_times_mean_free_path_1e-16_ohm_m2": 26.9, "lowest_plasma_frequency_eV": 0.35, "highest_plasma_frequency_eV": 3.78, "resistivity_times_mean_free_path_along_best_axis_1e-16_ohm_m2": 18.0, "resistivity_times_mean_free_path_along_worst_axis_1e-16_ohm_m2": null}, "structure": {"origin_choice": 2, "cell": {"a": 5.573, "c": 9.781}, "sites": [["Pd", "8c", 0, 0, 0], ["Sc", "4b", 0, 0.25, 0.625], ["O", "16f", 0.1678, 0.0732, 0.8225]], "relaxed_in": "r²SCAN", "starting_structure": "a guess, made by putting other elements into another crystal's structure, and relaxing or resizing it with learned potentials"}, "ground_state": {"method": "r²SCAN", "program": "dft", "energy_above_hull_meV_per_atom": 33, "magnetic_order": "none"}, "notes_on_the_results": {"notes": ["The plasma frequency is 3.78 eV in the ab plane and 0.35 along c, with a root mean square of 3.09. On their own k-mesh, these sums have 0.15 states per eV and atom at the Fermi level.", "The resistivity times λ is 18.0 × 10⁻¹⁶ Ω m² in the ab plane and 2000 along c, with a harmonic mean of 26.9. A product of over 999 isn't given as a value, since it is only rough, and the k-mesh's noise can make it far too low."]}, "run_times": {"this_property": ["r²SCAN single point with band energies, 8 runs (14 atoms, 300 k-points): from 9 s (bands at 87 k-points) to 19 s (bands at 739 k-points) on 16 vCPUs (AMD EPYC), summing to 2.0 min.", "BoltzTraP2, band interpolation and Boltzmann transport, 4 runs (14 atoms, 4 bands): from 4 s (87 irreducible k-points) to 14 s (1,478 irreducible k-points) on 4 vCPUs (AMD EPYC), summing to 27 s.", "Together these used 34 vCPU-minutes."]}}